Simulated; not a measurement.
{"formula": "MnPdAs6", "space_group": "C2/m", "property": "magnetic ground state among collinear orders", "method": {"name": "r²SCAN", "program": "dft", "known_error": "On metals of V to Ni other than oxides and halides in our tests, it told rightly whether a magnet has a net moment or is an antiferromagnet in 82 of 96, made strong magnets' net moments 14% too large on average, and gave moments to 13 of 22 that have no magnetic order. Its competing phases and elements may have used any of our builds. Put on one zero, their energies agreed within 0.13 meV per atom in nine of ten, but about one magnetic run in fifty ended in another state."}, "notes": ["The moments are spins alone, and a site's is that within a sphere whose radius is about 0.4 of its atom's shortest bond.", "A label such as As3 counts that element's sites, in the structure's order.", "Plain r²SCAN's moments in the antiferromagnetic metals that we tested were about right where the measured ones are large, but 1 to 2 μB too high where those are about 2 μB or less. Plain r²SCAN also gives moments, small or large, to many metals that have no magnetic order."], "caution": "Some of these results are doubtful; see the notes after them.", "values": {"magnetic_order": "antiferromagnetic", "kind_of_order_is_decided_in_this_method": true, "net_moment_μB_per_formula_unit": 0.0, "site_moments_μB": {"Mn": [2.87, -2.87], "As3": [0.06, -0.06], "As4": [0.06, -0.06]}, "list_of_orders": [{"order": "the ground state's order (spins opposed in all of the Mn–Mn pairs at 4.26 Å and all at 6.01 Å)", "energy_meV_per_magnetic_atom": -83}, {"order": "spins opposed in all of the Mn–Mn pairs at 4.26 Å and half at 6.01 Å (2.1 μB on Mn)", "energy_meV_per_magnetic_atom": -58}, {"order": "spins opposed in all of the Mn–Mn pairs at 4.26 Å and half at 6.01 Å (2.0 μB on Mn)", "energy_meV_per_magnetic_atom": -33}, {"order": "spins opposed in all of the Mn–Mn pairs at 4.26 Å and none at 6.01 Å (2.0 μB on Mn)", "energy_meV_per_magnetic_atom": -32}, {"order": "parallel spins (1.6 μB on Mn)", "energy_meV_per_magnetic_atom": 0}]}, "structure": {"cell": {"a": 12.153, "b": 8.597, "c": 8.597, "beta": 134.93}, "sites": [["Mn", "4e", 0.25, 0.25, 0], ["Pd", "4f", 0.25, 0.25, 0.5], ["As", "4i", 0.1459, 0, 0.2888], ["As", "4i", 0.1522, 0, 0.0057], ["As", "8j", 0.0046, 0.3554, 0.8552], ["As", "8j", 0.1447, 0.149, 0.6494]], "relaxed_in": "r²SCAN", "starting_structure": "a guess, made by putting other elements into another crystal's structure, and relaxing or resizing it with learned potentials"}, "ground_state": {"method": "r²SCAN", "program": "dft", "energy_above_hull_meV_per_atom": 35}, "notes_on_the_results": {"notes": ["By their coarse meshes of k-points, the list's energies can be several meV off.", "Spins are opposed in all of the Mn–Mn pairs at 4.30 Å and in all at 6.08 Å. The spins form alternating (110) layers, 3.0 Å apart.", "This is the lowest state found from 15 collinear starts. The list's distances and energies, per Mn, are from rougher runs with fewer k-points, on the structure relaxed from parallel spins. With the two compared states relaxed and with the full k-points, this state lies 121 meV per Mn below parallel spins. The list leaves out further states, from −13.9 up."]}}